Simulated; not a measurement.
{"material": "P6₃/mmc MoSe₂(0001) on R-3m Ba₃P₂O₈(0001)", "family": "junctions of semiconductors and insulators", "design": {"substrate": "Ba3P2O8", "film": "MoSe2", "fit": 1}, "method": "One abrupt interface between two stoichiometric slabs in vacuum, at 0 K, with the film strained to the substrate. Indices are on the axes of each space group's standard setting. Each crystal was relaxed beforehand in r²SCAN+rVV10 in VASP. The learned potential PET-MAD ranked its faces and endings, and with D3 chose the arrangement, and but for magnetic metals and some other magnets set the film's thinning and inner displacements and each slab's far face, which DFT holds as they are. r²SCAN+rVV10 in our DFT code (PAW, 480 eV, dipole correction) relaxed up to 6 Å on each side of the interface, and the same atoms of each slab alone, for up to three pairs of endings. The values are those of the pair with the highest work of separation less the cost of its two cuts, which is the potential's less what the bare slabs gain in DFT. Band edges are those of the unstrained bulk crystals in HSE06, plus any spin–orbit shift from r²SCAN in VASP, lined up by the atoms' potentials in each slab's middle, and followed to the interface along any field there.", "check_against_measurements": {"summary": "The valence offsets were compared with published measurements on 103 pairs, whatever face was measured, and the conduction offsets on 40, many of them derived from measured gaps. They were 0.91 and 0.93 eV off (root mean square). Half of the valence offsets were within 0.38 eV, but 19 missed by over 1 eV, and the worst by 3.9 eV. Sorted afterwards, those with a face that is said to be made neutral by a partly filled plane, or with a warning of a field, did no better than predicting no change, and those with a gap of over 6 eV were about 1.2 eV off. The work and the dipole are unchecked. About a fifth of the library was added after this comparison: most of its magnets, ordered alloys and semimetals, every crystal of over 24 atoms, and those with Pr, Nd or a noble gas.", "properties": {"valence offset": {"bar": "missed, with a mean error in a change of 0.92 eV, against a bar of 0.35 and 1.76 for predicting no change", "least_change_taken_as_resolved": "0.95 eV"}, "conduction offset": {"bar": "missed, with a mean error in a change of 0.70 eV, against a bar of 0.35 and 1.42 for predicting no change", "least_change_taken_as_resolved": "0.95 eV"}}}, "known_limit": "Our DFT code often warns that a k-mesh, which is shifted off Γ, lacks the crystal's symmetry. For 107 bulk crystals with that warning, the HSE06 gaps were within 0.1 eV of VASP's. Its effect on the slabs is untested.", "warnings": ["Nothing tests how far the two crystals would react in time, or whether this interface could be grown. Other faces, endings or oxygen contents can give very different values."], "substrate": {"formula": "Ba3P2O8", "space_group": "R-3m", "lattice_lengths_A": [5.575, 5.575, 20.902], "face": "(0001)", "cells_in_the_ending": 1, "outer_planes_before_relaxing": "Ba, O₃ at 0.5 Å, P at 1.1 Å, BaO₂ at 2.6 Å", "on_the_relaxed_bare_face": "each element's outermost atom lies at a depth of 0.0 Å for Ba, 0.4 Å for O and 0.9 Å for P", "hse06_gap_eV": 7.06, "r2scan_rvv10_gap_without_spin_orbit_coupling_eV": 5.98, "spin_orbit_coupling_included": true, "bare_ionisation_energy_eV": 5.32, "bare_electron_affinity_eV": -1.74}, "film": {"formula": "MoSe2", "space_group": "P6_3/mmc", "lattice_lengths_A": [3.31, 3.31, 13.126], "face": "(0001)", "cells_in_the_ending": 1, "outer_planes_before_relaxing": "Se, Mo at 1.7 Å", "on_the_relaxed_bare_face": "each element's outermost atom lies at a depth of 0.0 Å for Se and 1.7 Å for Mo", "note": "The lattice lengths are the unstrained crystal's, and the bare levels the strained film's.", "hse06_gap_eV": 1.4, "r2scan_rvv10_gap_without_spin_orbit_coupling_eV": 1.0, "spin_orbit_coupling_included": true, "bare_ionisation_energy_eV": 5.27, "bare_electron_affinity_eV": 3.87}, "fit": "3 cells of MoSe₂(0001) on 1 of Ba₃P₂O₈(0001), with [01-10] along [1-210], in 26.9 Å² and 75 atoms; the film is strained by −2.8% and −2.8% in the plane and +1.7% along its normal", "values": {"valence_offset_eV": 0.4, "conduction_offset_eV": -5.25, "work_of_separation_J_per_m2": 0.33, "shortest_distance_across_A": 3.61, "interface_dipole_eV": 0.36, "alignment": "straddling (type I), with the lower conduction edge in MoSe₂ and the higher valence edge in MoSe₂"}, "standard_errors": {}, "definitions": {"valence_offset_eV": "The film's valence edge less the substrate's.", "conduction_offset_eV": "The film's conduction edge less the substrate's.", "work_of_separation_J_per_m2": "The energy to part the interface into two relaxed slabs, with the film still strained.", "shortest_distance_across_A": "The shortest distance between an atom of the substrate and one of the film.", "interface_dipole_eV": "How far joining raises the film's levels against the substrate's, from where a common vacuum level puts them."}, "search": ["the learned potential PET-MAD, with D3's dispersion, relaxed 32 placings, and has a work of separation of 0.39 J/m² for this one", "Ba₃P₂O₈ ends, before relaxing and in one cell of its face, in Ba, O₃ at 0.5 Å, P at 1.1 Å, BaO₂ at 2.6 Å", "MoSe₂ ends, before relaxing and in one cell of its face, in Se, Mo at 1.7 Å"], "other_endings": [], "bonding": "shortest distance across 3.61 Å (Se–Ba, the film's atom first); contacts within 1.17 times their covalent radii and 0.7 Å of both atoms' shortest: Se–Ba 11.1 per nm² at 3.61–3.63 Å", "structure": {"cell_A": [[5.575, 0.0, 0.0], [-2.788, 4.828, 0.0], [0.0, 0.0, 60.48]], "symbols": "Ba O O O P O Ba O P O O O Ba Ba O O O P O Ba O P O O O Ba Ba O O O P O Ba O P O O O Ba Se Mo Se Se Mo Se Se Mo Se Se Mo Se Se Mo Se Se Mo Se Se Mo Se Se Mo Se Se Mo Se Se Mo Se Se Mo Se Se Mo Se", "substrate_atoms": 39, "positions_from_the_learned_potential_A": [[-2.79, 4.83, 7.53], [4.04, 2.33, 7.97], [1.53, 2.34, 7.97], [2.78, 0.16, 7.96], [2.79, 1.61, 8.5], [2.78, 1.6, 10.04], [0.0, 3.22, 10.0], [2.79, 4.83, 10.06], [0.0, 0.0, 11.6], [1.53, 4.1, 12.12], [-1.53, 4.1, 12.12], [0.0, 1.45, 12.12], [2.79, 1.61, 12.66], [-0.0, 3.22, 14.38], [1.26, 0.73, 14.92], [4.32, 0.73, 14.92], [2.79, 3.37, 14.92], [-2.79, 4.83, 15.45], [0.0, 0.0, 16.99], [2.79, 1.61, 17.0], [-0.0, 3.22, 17.02], [-0.0, 3.22, 18.56], [-1.26, 2.49, 19.09], [1.26, 2.49, 19.09], [0.0, 4.67, 19.09], [0.0, 0.0, 19.63], [2.79, 1.61, 21.35], [1.26, 3.95, 21.86], [-1.26, 3.95, 21.85], [-0.0, 1.76, 21.85], [-0.0, 3.22, 22.38], [-0.01, 3.21, 23.92], [0.01, 0.01, 24.01], [2.78, 1.6, 23.95], [2.79, 1.61, 25.49], [1.54, 0.87, 26.03], [4.05, 0.9, 26.02], [2.77, 3.06, 26.02], [-0.0, 3.22, 26.47], [2.77, 1.62, 52.95], [3.69, 0.01, 51.26], [2.76, 1.61, 49.58], [3.68, 0.0, 46.28], [2.75, 1.61, 44.59], [3.68, 0.0, 42.9], [2.75, 1.61, 39.6], [3.68, 0.0, 37.91], [2.75, 1.61, 36.22], [3.69, 0.01, 32.94], [2.76, 1.61, 31.26], [3.69, 0.01, 29.58], [-0.02, 3.23, 52.95], [0.91, 1.62, 51.26], [-0.02, 3.22, 49.58], [0.9, 1.61, 46.28], [-0.03, 3.22, 44.59], [0.9, 1.61, 42.9], [-0.03, 3.22, 39.6], [0.9, 1.61, 37.91], [-0.03, 3.22, 36.22], [0.9, 1.61, 32.94], [-0.03, 3.22, 31.26], [0.91, 1.61, 29.58], [5.55, 0.01, 52.95], [3.69, 3.23, 51.26], [5.55, 0.01, 49.58], [3.68, 3.22, 46.28], [5.54, 0.0, 44.59], [3.68, 3.22, 42.9], [5.54, 0.0, 39.6], [3.68, 3.22, 37.91], [5.54, 0.0, 36.22], [3.69, 3.22, 32.94], [5.55, 0.0, 31.26], [3.68, 3.22, 29.58]], "relaxed_positions_A": [[-2.79, 4.83, 7.53], [4.04, 2.33, 7.97], [1.53, 2.34, 7.97], [2.78, 0.16, 7.96], [2.79, 1.61, 8.5], [2.78, 1.6, 10.04], [0.0, 3.22, 10.0], [2.79, 4.83, 10.06], [0.0, 0.0, 11.6], [1.53, 4.1, 12.12], [-1.53, 4.1, 12.12], [0.0, 1.45, 12.12], [2.79, 1.61, 12.66], [0.0, 3.22, 14.38], [1.26, 0.73, 14.92], [4.32, 0.73, 14.92], [2.79, 3.37, 14.92], [-2.79, 4.83, 15.45], [0.0, 0.0, 16.99], [2.79, 1.61, 17.0], [0.0, 3.22, 17.02], [0.0, 3.22, 18.56], [-1.26, 2.49, 19.09], [1.26, 2.49, 19.09], [0.0, 4.67, 19.09], [0.0, 0.0, 19.63], [2.79, 1.61, 21.35], [1.26, 3.95, 21.89], [-1.26, 3.95, 21.89], [-0.0, 1.76, 21.88], [-0.0, 3.22, 22.4], [-0.0, 3.22, 23.94], [0.0, 0.0, 24.02], [2.78, 1.6, 23.99], [2.79, 1.61, 25.53], [1.54, 0.87, 26.07], [4.05, 0.9, 26.07], [2.77, 3.06, 26.07], [-0.0, 3.22, 26.47], [2.77, 1.62, 52.92], [3.7, 0.01, 51.24], [2.77, 1.61, 49.56], [3.69, 0.0, 46.25], [2.76, 1.61, 44.56], [3.69, 0.0, 42.87], [2.76, 1.61, 39.58], [3.69, 0.0, 37.89], [2.76, 1.61, 36.2], [3.69, 0.0, 32.95], [2.76, 1.61, 31.26], [3.69, 0.01, 29.57], [-0.02, 3.23, 52.92], [0.91, 1.62, 51.24], [-0.02, 3.22, 49.56], [0.9, 1.61, 46.25], [-0.03, 3.22, 44.56], [0.9, 1.61, 42.87], [-0.03, 3.22, 39.58], [0.9, 1.61, 37.89], [-0.03, 3.22, 36.2], [0.9, 1.61, 32.95], [-0.03, 3.22, 31.26], [0.91, 1.61, 29.57], [5.56, 0.01, 52.92], [3.7, 3.23, 51.24], [5.56, 0.01, 49.56], [3.69, 3.22, 46.25], [5.54, 0.0, 44.56], [3.69, 3.22, 42.87], [5.55, 0.0, 39.58], [3.69, 3.22, 37.89], [5.55, 0.0, 36.2], [3.69, 3.22, 32.95], [5.55, 0.0, 31.26], [3.68, 3.22, 29.57]], "largest_force_eV_per_A": 0.074}, "run_times": ["structure search with the learned potential PET-MAD and D3 (75 atoms): 288 s on 16 vCPUs (AMD EPYC).", "r²SCAN+rVV10 potentials and edges of a bulk crystal in our DFT code, 2 runs (6 to 13 atoms): 5 s each on 16 vCPUs (AMD EPYC).", "HSE06 band edges of a bulk crystal in our DFT code, 2 runs (6 to 13 atoms): 9 to 21 s each on 16 vCPUs (AMD EPYC, Intel Xeon).", "r²SCAN+rVV10 relaxation of a slab in our DFT code, 3 runs (36 to 75 atoms): 29 to 440 s each on 16 vCPUs (AMD EPYC, Intel Xeon).", "r²SCAN+rVV10 single point of a slab in our DFT code, 3 runs (36 to 75 atoms): 25 to 461 s each on 16 vCPUs (AMD EPYC, Intel Xeon)."]}